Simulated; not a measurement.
{"series": "The size of a vacancy of O in crystals with a gap, at the charge +1", "what_changes": "the host", "about": "These values are gathered from the members' own records, and the series may have further members that aren't given here. A pair of members is compared in the methods that have both. The methods disagree on it if two put it in opposite orders, each by more than any stated margin, and it's otherwise too close to tell if one is within that margin. Signs are counted likewise. A percentage is null where the mean size is within the margin. Agreement between methods doesn't show that they're right.", "quantities": [{"quantity": "the relaxation volume with the Fermi level tied to the conduction band's edge, in Å³", "methods_and_checks": ["Plane-wave PAW DFT, from supercells' stresses, with each method on its own lattice. Against measurements, and as a share of their mean size, HSE06 missed the volumes of 12 dopants in Si, Ge, GaAs and diamond by 20% on average, the pressure shifts of 16 levels in Si, Ge, GaAs and InP by 19%, and the traceless dipoles of 6 defects in Si and diamond by 26%, with every clear sign right. Most of those levels' shifts are largely the band's own. No other host was checked, and so no oxide or nitride."], "members": [{"member": "bixbyite In2O3", "HSE06": 9.6, "DD-r²SCAN": 7.6, "r²SCAN": 9.9}, {"member": "bixbyite Sc2O3", "HSE06": 1.9, "DD-r²SCAN": 1.9, "r²SCAN": 2.0}, {"member": "bixbyite Y2O3", "HSE06": 5.6, "DD-r²SCAN": 5.5, "r²SCAN": 5.3}, {"member": "hexagonal La2O3", "HSE06": 5.4, "DD-r²SCAN": 4.9, "r²SCAN": 4.8}, {"member": "monoclinic HfO2", "HSE06": -1.5, "DD-r²SCAN": -0.7, "r²SCAN": -1.0}, {"member": "monoclinic ZrO2", "HSE06": -1.7, "DD-r²SCAN": -1.4, "r²SCAN": -1.5}, {"member": "polar Hf0.5Zr0.5O2 with its cations ordered", "HSE06": 0.8, "DD-r²SCAN": 1.1, "r²SCAN": 1.1}, {"member": "polar orthorhombic HfO2", "HSE06": 0.5, "DD-r²SCAN": 0.8, "r²SCAN": 0.9}, {"member": "rhombohedral LaAlO3", "HSE06": -2.1, "DD-r²SCAN": -2.1, "r²SCAN": -1.7}, {"member": "rock-salt MgO", "HSE06": 12.9, "DD-r²SCAN": 12.8, "r²SCAN": 12.5}, {"member": "rutile SnO2", "HSE06": 10.6, "DD-r²SCAN": 9.4, "r²SCAN": 10.4}, {"member": "wurtzite BeO", "HSE06": 9.7, "DD-r²SCAN": 9.8, "r²SCAN": 9.6}, {"member": "α-Al2O3", "HSE06": 9.0, "DD-r²SCAN": 8.7, "r²SCAN": 8.8}], "agreement": {"margin": 0.7, "all methods": {"on_each_member's_sign": {"agree": 11, "disagree": 0, "too_close_to_tell": 2}, "on_each_pair's_order": {"agree": 67, "disagree": 1, "too_close_to_tell": 10}}, "DD-r²SCAN against HSE06": {"on_each_member's_sign": {"agree": 11, "disagree": 0, "too_close_to_tell": 2}, "on_each_pair's_order": {"agree": 68, "disagree": 0, "too_close_to_tell": 10}, "mean_difference": -0.185, "mean_absolute_difference_as_percent_of_the_mean_size": 8.4, "mean_absolute_difference_in_changes_between_members_as_percent_of_their_mean_size": 12.2}, "r²SCAN against HSE06": {"on_each_member's_sign": {"agree": 12, "disagree": 0, "too_close_to_tell": 1}, "on_each_pair's_order": {"agree": 69, "disagree": 0, "too_close_to_tell": 9}, "mean_difference": 0.0308, "mean_absolute_difference_as_percent_of_the_mean_size": 5.6, "mean_absolute_difference_in_changes_between_members_as_percent_of_their_mean_size": 6.6}}}]}